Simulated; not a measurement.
{"formula": "Bi6MgO4(AsO4)4", "space_group": "P-1", "property": "effective masses", "method": {"name": "r²SCAN without spin–orbit coupling or phonons, as the bare bands' conductivity masses, averaged over each edge's carriers at 300 K", "program": "The DFT code and BoltzTraP2 26.3.1"}, "notes": ["A carrier's mass is the harmonic mean over directions.", "The distance to the next band is the least at one k-point, among the states within 0.1 eV of the edge.", "Spin–orbit coupling on its heavy atoms can change the masses markedly.", "Coordinates of k are in the reciprocal axes of the conventional cell.", "The remaining notes are on the crystal's structure and ground state.", "With spin–orbit coupling a gap in r²SCAN is usually too narrow, so it needn't be nearer the real one than the gap without."], "caution": "Some of these results are doubtful; see the notes after them.", "structure": {"cell": {"a": 7.011, "b": 7.746, "c": 9.523, "alpha": 105.96, "beta": 94.47, "gamma": 113.87}, "sites": [["Bi", "2i", 0.1948, 0.7, 0.675], ["Bi", "2i", 0.3505, 0.1369, 0.5223], ["Bi", "2i", 0.4244, 0.7895, 0.0723], ["Mg", "1a", 0, 0, 0], ["As", "2i", 0.0578, 0.2562, 0.7743], ["As", "2i", 0.3214, 0.3708, 0.241], ["O", "2i", 0.0707, 0.8175, 0.4057], ["O", "2i", 0.0744, 0.2039, 0.2445], ["O", "2i", 0.1003, 0.8432, 0.1145], ["O", "2i", 0.1638, 0.51, 0.8407], ["O", "2i", 0.2522, 0.1797, 0.7605], ["O", "2i", 0.3213, 0.2662, 0.0586], ["O", "2i", 0.335, 0.6022, 0.2929], ["O", "2i", 0.3494, 0.8984, 0.8891], ["O", "2i", 0.445, 0.9613, 0.6257], ["O", "2i", 0.4774, 0.6218, 0.6435]], "relaxed_in": "r²SCAN", "starting_structure": "a guess, made by putting other elements into another crystal's structure, and relaxing or resizing it with learned potentials"}, "values": {"electron_mass_mₑ": 1.2, "electron_masses_by_direction_mₑ": {"at 16° from [10−1]": 0.65, "at 2° from [101]": 1.5, "at 4° from the normal to the ac plane": 4.0}, "electron_density_of_states_mass_mₑ": 2.2, "effective_density_of_conduction_states_at_300_K_per_cm3": 8e+19, "conduction_bottom_at": "near k = (0.45, 0.09, −0.04)", "distance_to_the_next_conduction_band_eV": 0.1, "hole_mass_mₑ": 5.0, "hole_masses_by_direction_mₑ": {"at 10° from [111]": 3.1, "at 20° from [1−11]": 5.2, "at 19° from [10−1]": 11}, "hole_density_of_states_mass_mₑ": 6.7, "effective_density_of_valence_states_at_300_K_per_cm3": 4.4e+20, "valence_top_at": "Γ", "distance_to_the_next_valence_band_eV": 0.02}, "ground_state": {"method": "r²SCAN", "program": "dft", "energy_above_hull_meV_per_atom": 0, "magnetic_order": "none"}, "notes_on_the_results": {"notes": ["The remaining notes are on the crystal's structure and ground state.", "The ground state's band edges weren't searched for again with spin–orbit coupling, so its gap with that may be too wide.", "Without spin–orbit coupling, a wide gap in r²SCAN of an oxide of Bi is typically within about 10% of the measured edge of absorption."], "on_the_method": {"known_error": "We have no test on bands as narrow as its holes', whose masses depend strongly on the functional, and whose real carriers often hop as small polarons."}}, "run_times": {"this_property": ["r²SCAN single point with band energies, 6 runs (31 atoms, 24 k-points): from 8 s (bands at 2 k-points) to 86 s (bands at 320 k-points) on 16 vCPUs (AMD EPYC), summing to 4.2 min.", "BoltzTraP2, band interpolation and Boltzmann transport (31 atoms, 7 bands, 580 irreducible k-points): 6 s on 4 vCPUs (AMD EPYC).", "Together these used 67 vCPU-minutes."]}}